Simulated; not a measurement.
{"formula": "Ca5Nb4O15", "space_group": "P-3m1", "property": "surface energy and band edges", "of": {"face": "(1 0 -1 0)", "termination": "half a plane of O, with Ca2NbO2 at 0.80 Å beneath it as cut"}, "method": {"name": "r²SCAN on a slab", "program": "dft"}, "notes": ["The cut leaves half of one plane on each side, and a face that ends in a whole plane can have very different values.", "The slab is bare and stoichiometric. A learned potential (PET-OMat) chose its cut and starting positions, from which r²SCAN relaxed it, with its middle held.", "The remaining notes are on the crystal's structure and ground state.", "In a wide-gap oxide of Ti, V, Nb, Ta, Mo or W, the gap in r²SCAN is typically 0 to 15% below the measured edge of absorption, by our tests."], "caution": "Some of these results are doubtful; see the notes after them.", "values": {"surface_energy_J_per_m2": null, "ionisation_energy_eV": null, "electron_affinity_eV": null}, "structure": {"cell": {"a": 5.576, "c": 11.302}, "sites": [["Ca", "1a", 0, 0, 0], ["Ca", "2d", "1/3", "2/3", 0.2349], ["Ca", "2d", "1/3", "2/3", 0.549], ["Nb", "2c", 0, 0, 0.3218], ["Nb", "2d", "1/3", "2/3", 0.894], ["O", "3e", 0.5, 0, 0], ["O", "6i", 0.1629, 0.8371, 0.8048], ["O", "6i", 0.1727, 0.8273, 0.3948]], "relaxed_in": "r²SCAN", "starting_structure": "a guess, made by putting other elements into another crystal's structure, and relaxing or resizing it with learned potentials", "slab": {"atoms": 120, "thickness_A": 24.1, "surface_cell": {"a": 5.58, "b": 11.3, "gamma": 90.0}}}, "ground_state": {"method": "r²SCAN", "program": "dft", "energy_above_hull_meV_per_atom": 94, "magnetic_order": "none"}, "notes_on_the_results": {"notes": ["More than 3.5 Å below the face, neighbouring atoms move 0.7 Å against each other as the slab relaxes, so it may no longer be a piece of this crystal. So its figures are unreliable, and none is given as a value.", "The cut breaks 22.2 Ca–O (2.33 to 2.86 Å) and 6.3 Nb–O (1.93 to 2.01 Å) bonds per nm², besides 3.2 Ca–O (3.11 Å) contacts, for the two new faces together."], "on_the_method": {"known_error": "None applies, since it gives no value."}}, "run_times": {"this_property": ["The learned potential PET-OMat, first guess at the structure, which DFT may not use (24 atoms): 11 s on 4 vCPUs (AMD EPYC).", "The learned potential PET-OMat, screening and relaxations of candidate slabs, 3 runs (at most 128 atoms): from 2.8 min (1 face) to 14 min (13 faces) on 16 vCPUs, summing to 20 min.", "r²SCAN relaxation in a fixed cell, 5 runs (cell with vacuum): from 26 s (48 atoms, 9 k-points, 6 steps) to 1.9 min (144 atoms, 3 k-points, 11 steps) on 16 vCPUs, summing to 5.0 min.", "r²SCAN relaxation in a fixed cell (24 atoms, 9 k-points, cell with vacuum, 6 steps): 21 s on 4 vCPUs (Intel Xeon).", "r²SCAN single point, 5 runs: from 8 s (24 atoms, 72 k-points) to 2.8 min (144 atoms, 8 k-points, cell with vacuum) on 16 vCPUs, summing to 5.8 min.", "r²SCAN single point, 5 runs: from 10 s (24 atoms, 9 k-points, cell with vacuum) to 25 s (48 atoms, 16 k-points, cell with vacuum) on 4 vCPUs (Intel Xeon), summing to 84 s.", "r²SCAN single point with band energies, 3 runs (cell with vacuum): from 20 s (48 atoms, 16 k-points, bands at 12 k-points) to 7.9 min (120 atoms, 8 k-points, bands at 18 k-points) on 16 vCPUs (Intel Xeon), summing to 16 min.", "r²SCAN single point with band energies (24 atoms, 36 k-points, bands at 1 k-point): 10 s on 4 vCPUs (Intel Xeon).", "HSE06 single point with band energies (24 atoms, 36 k-points, bands at 1 k-point): 31 s on 16 vCPUs (AMD EPYC).", "HSE06 single point (24 atoms, 9 k-points, cell with vacuum): 9 s on 16 vCPUs (AMD EPYC).", "Together these used 13 vCPU-hours.", "These runs were for 3 cuts of its faces together."]}}